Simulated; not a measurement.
{"title": "Ordered monolayers of R–SH (R = octyl) on bare α-Al₂O₃(1-102)", "method": "Plane-wave PAW DFT in VASP 6.6.1, at 0 K with no vibrations. rev-vdW-DF2 relaxed the structures, and r²SCAN+rVV10, optB88-vdW and BEEF-vdW are single points on those. The three vdW-DFs use VASP's recommended PAW datasets at 500 eV, and r²SCAN+rVV10 harder ones at 600 eV. The single points have real-space projectors, a dipole correction and on a metal a finer mesh of k-points than the relaxations. Smearing is Gaussian, of 0.15 eV on a metal and otherwise 0.03, and energies are extrapolated to none. At each density, rigid molecules with extended chains were packed from random starts, the learned potential PET-MAD-S with D3 relaxed and varied the best of those, and DFT relaxed the lowest few. The free molecule is the lowest of up to four conformers, with its chain extended. A second search on the potential began from the lowest arrangements of the heads and their protons that it had found with ethyl tails.", "known_errors": "This kind of calculation missed our marks against measured monolayers, each of which was compared at its measured density, or else at the one with the lowest energy per molecule. For 33 layers the change of work function was off by 0.5 to 0.6 eV (69 to 87%, by the functional), mostly too negative, which is about as poor as guessing one value. Only 8 of those were measured from a clean face, and there rev-vdW-DF2 was off by 0.4 eV (56%). The tilts of 22 were off by 23° (109%), mostly too large. The thicknesses of 13 were off by 18%, and the densities of 18 by 19%, both mostly too small. The energies are unchecked. A second, harder search of 55 random layers found a packing over 0.1 eV lower for 3 of them, by up to 0.3 eV (16%). It moved their changes of work function, which depend strongly on the packing, by about 0.14 eV (12%) on average, and by up to 1.6 eV. Finer k-points moved 16 layers' energies by at most 0.02 eV (0.3% on average). The layer is a perfect crystal with at most three molecules in its cell, on a flat face. So small a cell can space the heads unevenly, which overstates a layer's crowding. A real layer has disordered chains, domains and pinholes, and may rebuild the face, as thiolates do on Cu, Ag and Au by binding adatoms. The search started from the stated form of the head, with acidic protons free to move, so another form may be lower. No barrier to forming the layer, or to its falling apart, was calculated. The energies leave out the entropy that a gas loses on binding, and any solvent, so they don't by themselves say which density forms. ", "face": {"name": "bare α-Al₂O₃(1-102)", "made": "The slab was cut from the bulk crystal, with 3 layers of five planes, of which the lowest is held. Its back is bare and relaxed. It keeps the lattice constants of r²SCAN+rVV10, and was relaxed again in each layer's own cell."}, "molecule": {"formula": "C₈H₁₈S", "smiles": "SCCCCCCCC", "R": "octyl"}, "equation": "R–SH → RS* + H*", "notation": "* marks what is on the face, and a negative energy is downhill from the clean face and the gas. The H* is on one of the face's anions. A tilt is from the face's normal, and the thickness runs from the clean face's highest atom to each molecule's highest, both other than H, and is averaged over the cell's molecules. The change of work function is that of the vacuum level over the face, against that under the slab. It leaves out band bending.", "layers": [{"molecules_per_nm²": 4.11, "area_per_molecule_Å²": 24.3, "molecules_in_the_cell": 1, "k_points": "4×3", "energy_of_the_equation_per_molecule_eV": {"rev-vdW-DF2": -2.06, "r²SCAN+rVV10": -2.2, "optB88-vdW": -2.38, "BEEF-vdW": -1.52}, "energy_per_area_in_rev-vdW-DF2_eV_per_nm²": -8.5, "change_of_work_function_eV": {"rev-vdW-DF2": 0.23, "r²SCAN+rVV10": 0.32, "optB88-vdW": 0.24, "BEEF-vdW": 0.32}, "tilt_of_each_tail_degrees": [46], "thickness_Å": 9.0, "gauche_bonds_within_the_cell's_tails": 0, "each_molecule's_bonds_to_the_face_Å": ["S–Al 2.31"], "packings_relaxed_with_the_potential": 186, "DFT's_other_packings_above_it_eV_per_molecule": [0.11, 0.16]}, {"molecules_per_nm²": 2.74, "area_per_molecule_Å²": 36.5, "molecules_in_the_cell": 2, "k_points": "2×3", "energy_of_the_equation_per_molecule_eV": {"rev-vdW-DF2": -1.93, "r²SCAN+rVV10": -2.04, "optB88-vdW": -2.23, "BEEF-vdW": -1.52}, "energy_per_area_in_rev-vdW-DF2_eV_per_nm²": -5.3, "change_of_work_function_eV": {"rev-vdW-DF2": 0.01, "r²SCAN+rVV10": 0.07, "optB88-vdW": 0.02, "BEEF-vdW": 0.08}, "tilt_of_each_tail_degrees": [62, 65], "thickness_Å": 6.6, "gauche_bonds_within_the_cell's_tails": 0, "each_molecule's_bonds_to_the_face_Å": ["S–Al 2.31", "S–Al 2.30"], "packings_relaxed_with_the_potential": 415, "DFT's_other_packings_above_it_eV_per_molecule": [0.08]}], "between_the_densities": {"molecules_per_nm²_with_the_lowest_energy_per_molecule": {"rev-vdW-DF2": 4.11, "r²SCAN+rVV10": 4.11, "optB88-vdW": 4.11, "BEEF-vdW": 2.74}, "one_density_is_within_0.05_eV_of_the_lowest_in_every_method": true, "energy_of_each_added_molecule_eV": {"from 2.74 to 4.11 per nm²": {"rev-vdW-DF2": -2.3, "r²SCAN+rVV10": -2.5, "optB88-vdW": -2.7, "BEEF-vdW": -1.5}}, "note": "An added molecule's energy is a small difference between two layers, which magnifies their errors several times."}, "structure_of_one_layer": {"molecules_per_nm²": 4.11, "cell_Å": [[4.185, -2.254, 0.0], [2.429, 4.509, 0.0], [0.0, 0.0, 42.0]], "atoms_Å": ["O 1.94 0.21 1.00 held", "O 2.41 2.87 1.00 held", "Al 1.07 1.70 1.41 held", "Al 4.14 2.96 1.41 held", "O 4.37 1.15 1.92 held", "O 3.61 -1.35 1.92 held", "Al 2.88 0.31 2.69 held", "Al 6.16 1.46 2.69 held", "O 1.77 1.75 3.13 held", "O 3.79 3.58 3.13 held", "O 5.49 1.72 4.43", "O 3.48 -0.10 4.43", "Al 4.41 3.18 4.82", "Al 5.29 -0.20 4.82", "O 1.23 0.34 5.53", "O 2.91 2.35 5.54", "Al 2.17 4.02 6.26", "Al 3.03 0.64 6.24", "O 2.84 -1.29 6.61", "O 4.85 0.54 6.63", "O 2.33 0.90 7.95", "O 2.76 3.62 7.96", "Al 5.46 0.14 8.37", "Al 2.13 -1.03 8.31", "O 4.69 1.80 9.11", "O 3.94 -0.69 9.14", "Al 3.13 1.00 9.65", "Al 2.27 4.28 9.95", "O 2.18 2.43 10.08", "O 1.72 -0.20 10.15", "S 3.36 -1.81 12.06", "C 2.13 -3.05 12.60", "C 1.34 -2.52 13.79", "C 0.28 -3.49 14.31", "C -0.46 -2.95 15.53", "C -1.52 -3.92 16.06", "C -2.26 -3.41 17.29", "C -3.30 -4.40 17.82", "C -4.04 -3.90 19.06", "H 2.63 -4.00 12.82", "H 1.41 -3.26 11.77", "H 0.87 -1.56 13.51", "H 2.06 -2.28 14.60", "H 0.76 -4.46 14.56", "H -0.44 -3.72 13.50", "H -0.94 -1.99 15.28", "H 0.26 -2.73 16.33", "H -2.25 -4.14 15.25", "H -1.04 -4.89 16.29", "H -1.53 -3.19 18.10", "H -2.75 -2.45 17.06", "H -2.81 -5.36 18.04", "H -4.04 -4.61 17.01", "H -4.55 -2.94 18.86", "H -4.79 -4.62 19.41", "H -3.33 -3.73 19.89", "H 2.09 -0.78 10.93"]}, "run_times": ["rev-vdW-DF2 relaxation of a molecule in VASP, with the learned potential PET-MAD-S choosing the steps, 2 runs (27 atoms): 268 to 273 s each on 32 vCPUs (AMD EPYC).", "single points of a molecule in VASP, in rev-vdW-DF2, optB88-vdW, BEEF-vdW (27 atoms): 271 s on 32 vCPUs (AMD EPYC).", "single points of a molecule in VASP, in r²SCAN+rVV10 (27 atoms): 659 s on 32 vCPUs (AMD EPYC).", "search over packings with the learned potential PET-MAD-S and D3, 6 runs (39 to 57 atoms): 165 to 401 s each on 16 vCPUs (AMD EPYC, Intel Xeon).", "rev-vdW-DF2 relaxation in VASP, with the learned potential PET-MAD-S choosing the steps, 7 runs (57 to 144 atoms): 270 to 1,133 s each on 32 vCPUs (AMD EPYC, Intel Xeon).", "rev-vdW-DF2 relaxation in VASP, with the learned potential PET-MAD-S choosing the steps, 2 runs (30 atoms): 377 to 449 s each on 16 vCPUs (AMD EPYC, Intel Xeon).", "single points in VASP, in rev-vdW-DF2, optB88-vdW, BEEF-vdW, 3 runs (57 to 144 atoms): 252 to 929 s each on 32 vCPUs (AMD EPYC, Intel Xeon).", "single points in VASP, in r²SCAN+rVV10, 4 runs (30 to 144 atoms): 301 to 1,494 s each on 32 vCPUs (AMD EPYC, Intel Xeon).", "single points in VASP, in rev-vdW-DF2, with spin, 2 runs (57 to 144 atoms): 221 to 667 s each on 32 vCPUs (AMD EPYC).", "single points in VASP, in rev-vdW-DF2, optB88-vdW, BEEF-vdW (30 atoms): 699 s on 16 vCPUs (Intel Xeon).", "search over packings with the learned potential PET-MAD-S and D3, 6 runs (108 to 144 atoms): 606 to 1,447 s each on 32 vCPUs (AMD EPYC, Intel Xeon)."]}